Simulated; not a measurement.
{"title": "Ordered monolayers of R–PO(OH)₂ (R = 1H,1H,2H,2H-perfluorodecyl) on bare RuAl(110)", "method": "Plane-wave PAW DFT in VASP 6.6.1, at 0 K with no vibrations. rev-vdW-DF2 relaxed the structures, and r²SCAN+rVV10, optB88-vdW and BEEF-vdW are single points on those. The three vdW-DFs use VASP's recommended PAW datasets at 500 eV, and r²SCAN+rVV10 harder ones at 600 eV. The single points have real-space projectors, a dipole correction and on a metal a finer mesh of k-points than the relaxations. Smearing is Gaussian, of 0.15 eV on a metal and otherwise 0.03, and energies are extrapolated to none. At each density, rigid molecules with extended chains were packed from random starts, the learned potential PET-MAD-S with D3 relaxed and varied the best of those, and DFT relaxed the lowest few. The free molecule is the lowest of up to four conformers, with its chain extended. Where a layer seemed to lie too high it had a further start, which was built from a like layer with another tail or on a like face, or came from a longer search on the potential.", "known_errors": "This kind of calculation missed our marks against measured monolayers, each of which was compared at its measured density, or else at the one with the lowest energy per molecule. For 33 layers the change of work function was off by 0.5 to 0.6 eV (69 to 87%, by the functional), mostly too negative, which is about as poor as guessing one value. Only 8 of those were measured from a clean face, and there rev-vdW-DF2 was off by 0.4 eV (56%). The tilts of 22 were off by 23° (109%), mostly too large. The thicknesses of 13 were off by 18%, and the densities of 18 by 19%, both mostly too small. The energies are unchecked. A second, harder search of 55 random layers found a packing over 0.1 eV lower for 3 of them, by up to 0.3 eV (16%). It moved their changes of work function, which depend strongly on the packing, by about 0.14 eV (12%) on average, and by up to 1.6 eV. Finer k-points moved 16 layers' energies by at most 0.02 eV (0.3% on average). The layer is a perfect crystal with at most three molecules in its cell, on a flat face. So small a cell can space the heads unevenly, which overstates a layer's crowding. A real layer has disordered chains, domains and pinholes, and may rebuild the face, as thiolates do on Cu, Ag and Au by binding adatoms. The search started from the stated form of the head, with acidic protons free to move, so another form may be lower. No barrier to forming the layer, or to its falling apart, was calculated. The energies leave out the entropy that a gas loses on binding, and any solvent, so they don't by themselves say which density forms. ", "face": {"name": "bare RuAl(110)", "made": "The slab was cut from the bulk crystal, with 4 atomic layers. The lowest 2 are held at the bulk's places. It keeps the lattice constants of r²SCAN+rVV10, and was relaxed again in each layer's own cell.", "caveat": "In r²SCAN+rVV10 this slab is slightly lower with weak magnetic moments, which may be an artefact of the functional."}, "molecule": {"formula": "C₁₀H₆F₁₇O₃P", "smiles": "OP(=O)(O)CCC(F)(F)C(F)(F)C(F)(F)C(F)(F)C(F)(F)C(F)(F)C(F)(F)C(F)(F)F", "R": "1H,1H,2H,2H-perfluorodecyl"}, "equation": "R–PO(OH)₂ → RPO₃* + H₂", "notation": "* marks what is on the face, and a negative energy is downhill from the clean face and the gas. A tilt is from the face's normal, and the thickness runs from the clean face's highest atom to each molecule's highest, both other than H, and is averaged over the cell's molecules. The change of work function is that of the vacuum level over the face, against that under the slab.", "layers": [{"molecules_per_nm²": 3.19, "area_per_molecule_Å²": 31.3, "molecules_in_the_cell": 2, "k_points": "4×8", "energy_per_area_in_rev-vdW-DF2_eV_per_nm²": -10.0, "change_of_work_function_eV": {"rev-vdW-DF2": -0.42, "r²SCAN+rVV10": -0.45, "optB88-vdW": -0.4}, "work_function_of_the_clean_slab_eV": {"rev-vdW-DF2": 4.97, "r²SCAN+rVV10": 4.82, "optB88-vdW": 4.92, "BEEF-vdW": 4.91}, "tilt_of_each_tail_degrees": [39, 39], "thickness_Å": 14.2, "gauche_bonds_within_the_cell's_tails": 0, "each_molecule's_bonds_to_the_face_Å": ["O–Al 1.82, O–Al 1.82, O–Al 1.89", "O–Al 1.86, O–Al 1.89, O–Al 1.93, O–Ru 2.32, O–Ru 2.36"], "packings_relaxed_with_the_potential": 80, "doubts": ["Some of these results are doubtful; see the notes after them."], "notes_on_the_results": {"doubts": ["The molecules have pulled 1 Al a cell out of the face, so they may go on to etch it."]}}, {"molecules_per_nm²": 2.66, "area_per_molecule_Å²": 37.6, "molecules_in_the_cell": 1, "k_points": "6×8", "energy_per_area_in_rev-vdW-DF2_eV_per_nm²": -6.9, "change_of_work_function_eV": {"rev-vdW-DF2": 0.4, "r²SCAN+rVV10": 0.4, "optB88-vdW": 0.44, "BEEF-vdW": 0.53}, "work_function_of_the_clean_slab_eV": {"rev-vdW-DF2": 4.94, "r²SCAN+rVV10": 4.81, "optB88-vdW": 4.91, "BEEF-vdW": 4.91}, "tilt_of_each_tail_degrees": [51], "thickness_Å": 12.3, "gauche_bonds_within_the_cell's_tails": 0, "each_molecule's_bonds_to_the_face_Å": ["O–Al 1.88, O–Al 1.92, O–Ru 2.22, O–Ru 2.28"], "packings_relaxed_with_the_potential": 80, "DFT's_other_packings_above_it_eV_per_molecule": [0.05, 0.16]}, {"molecules_per_nm²": 2.28, "area_per_molecule_Å²": 43.9, "molecules_in_the_cell": 2, "k_points": "4×5", "energy_per_area_in_rev-vdW-DF2_eV_per_nm²": -5.7, "work_function_of_the_clean_slab_eV": {"rev-vdW-DF2": 4.95, "r²SCAN+rVV10": 4.82, "optB88-vdW": 4.93, "BEEF-vdW": 4.92}, "tilt_of_each_tail_degrees": [59, 55], "thickness_Å": 11.2, "gauche_bonds_within_the_cell's_tails": 0, "each_molecule's_bonds_to_the_face_Å": ["O–Al 1.89, O–Al 1.90, O–Ru 2.18, O–Ru 2.31"], "packings_relaxed_with_the_potential": 80, "DFT's_other_packings_above_it_eV_per_molecule": [0.08, 0.11]}], "between_the_densities": {"molecules_per_nm²_with_the_lowest_energy_per_molecule": {"rev-vdW-DF2": 3.19, "r²SCAN+rVV10": 3.19, "optB88-vdW": 3.19, "BEEF-vdW": 3.19}, "one_density_is_within_0.05_eV_of_the_lowest_in_every_method": true, "energy_of_each_added_molecule_eV": {"from 2.66 to 3.19 per nm²": {"rev-vdW-DF2": -5.8, "r²SCAN+rVV10": -5.7, "optB88-vdW": -7.1, "BEEF-vdW": -5.1}}, "note": "An added molecule's energy is a small difference between two layers, which magnifies their errors several times."}, "structure_of_one_layer": {"molecules_per_nm²": 3.19, "cell_Å": [[-8.93, 8.42, 0.0], [-2.977, -4.21, 0.0], [0.0, 0.0, 42.0]], "atoms_Å": ["Ru -2.98 2.10 1.00 held", "Al -4.47 4.21 1.00 held", "Ru -5.95 4.21 3.10 held", "Al -7.44 2.10 3.10 held", "Ru -8.94 2.09 5.20", "Al -7.45 4.21 5.14", "Ru -8.91 4.26 7.23", "Al -7.47 6.45 7.32", "Ru -8.93 6.31 1.00 held", "Al -1.49 0.00 1.00 held", "Ru -2.98 0.00 3.10 held", "Al -4.47 -2.10 3.10 held", "Ru -3.01 2.10 5.33", "Al -4.50 -0.01 5.19", "Ru -4.41 -1.78 7.32", "Al -4.39 2.19 7.61", "Ru -2.98 -2.10 1.00 held", "Al -4.47 0.00 1.00 held", "Ru -5.95 0.00 3.10 held", "Al -4.47 2.10 3.10 held", "Ru -5.89 2.13 5.31", "Al -4.44 4.26 5.23", "Ru -6.09 4.22 7.28", "Al -7.53 2.19 7.29", "Ru -8.93 2.10 1.00 held", "Al -10.42 4.21 1.00 held", "Ru 0.00 0.00 3.10 held", "Al -1.49 -2.10 3.10 held", "Ru -2.95 -2.12 5.29", "Al -1.49 -0.00 5.10", "Ru -2.84 0.02 7.23", "Al -4.29 -3.41 9.32", "Ru -5.95 2.10 1.00 held", "Al -7.44 4.21 1.00 held", "Ru -8.93 4.21 3.10 held", "Al -7.44 6.31 3.10 held", "Ru -8.99 6.29 5.24", "Al -10.43 4.16 5.17", "Ru -3.11 -4.18 7.23", "Al -1.51 -2.21 7.75", "O -1.23 -2.31 9.62", "P -2.18 -1.71 10.67", "O -3.55 -2.43 10.67", "O -2.35 -0.18 10.44", "C -1.36 -1.91 12.28", "C -1.51 -0.74 13.26", "C -2.84 -0.76 14.00", "F -2.97 -1.94 14.70", "F -3.91 -0.70 13.12", "C -2.98 0.44 14.99", "F -1.87 0.47 15.78", "F -3.01 1.58 14.22", "C -4.23 0.44 15.93", "F -4.26 -0.74 16.62", "F -5.36 0.54 15.15", "C -4.25 1.60 16.97", "F -4.04 2.77 16.31", "F -3.24 1.39 17.86", "C -5.61 1.75 17.78", "F -6.32 0.59 17.70", "F -6.35 2.75 17.20", "C -5.44 2.09 19.30", "F -5.00 0.97 19.94", "F -4.50 3.08 19.44", "C -6.76 2.59 19.97", "F -7.83 1.88 19.51", "F -6.95 3.91 19.65", "C -6.77 2.48 21.53", "F -7.84 3.15 22.02", "F -5.64 3.03 22.04", "F -6.85 1.19 21.93", "H -0.29 -2.02 12.03", "H -1.67 -2.87 12.73", "H -1.41 0.23 12.74", "H -0.73 -0.80 14.03", "O -6.11 -1.03 8.70", "P -6.26 0.37 9.35", "O -7.55 1.05 8.76", "O -5.04 1.28 9.14", "C -6.58 0.09 11.09", "C -6.94 1.36 11.88", "C -8.05 1.05 12.88", "F -7.70 -0.03 13.66", "F -9.21 0.69 12.20", "C -8.39 2.25 13.82", "F -7.22 2.69 14.38", "F -8.89 3.26 13.02", "C -9.40 1.96 14.98", "F -8.85 1.01 15.79", "F -10.55 1.46 14.42", "C -9.80 3.21 15.85", "F -10.43 4.11 15.03", "F -8.66 3.78 16.34", "C -10.76 2.88 17.05", "F -10.24 1.86 17.79", "F -11.96 2.49 16.52", "C -11.01 4.10 18.02", "F -9.82 4.40 18.64", "F -11.41 5.18 17.28", "C -12.07 3.85 19.14", "F -11.66 2.80 19.92", "F -13.27 3.52 18.56", "C -12.34 5.06 20.09", "F -13.30 4.70 20.98", "F -12.78 6.14 19.40", "F -11.22 5.40 20.77", "H -5.71 -0.43 11.52", "H -7.41 -0.64 11.09", "H -7.32 2.16 11.22", "H -6.07 1.75 12.43"]}, "run_times": ["rev-vdW-DF2 relaxation of a molecule in VASP, with the learned potential PET-MAD-S choosing the steps, 3 runs (37 atoms): 749 to 2,086 s each on 32 vCPUs (AMD EPYC).", "single points of a molecule in VASP, in rev-vdW-DF2, optB88-vdW, BEEF-vdW (37 atoms): 1,159 s on 32 vCPUs (AMD EPYC).", "single points of a molecule in VASP, in r²SCAN+rVV10 (37 atoms): 684 s on 32 vCPUs (AMD EPYC).", "rev-vdW-DF2 relaxation of a molecule in VASP, with the learned potential PET-MAD-S choosing the steps (2 atoms): 160 s on 8 vCPUs (AMD EPYC).", "single points of a molecule in VASP, in rev-vdW-DF2, optB88-vdW, BEEF-vdW (2 atoms): 206 s on 8 vCPUs (AMD EPYC).", "single points of a molecule in VASP, in r²SCAN+rVV10 (2 atoms): 183 s on 8 vCPUs (AMD EPYC).", "search over packings with the learned potential PET-MAD-S and D3, 3 runs (110 to 126 atoms): 597 to 767 s each on 32 vCPUs (Intel Xeon).", "rev-vdW-DF2 relaxation in VASP, with the learned potential PET-MAD-S choosing the steps, 13 runs (56 to 126 atoms): 1,258 to 25,481 s each on 32 vCPUs (AMD EPYC, Intel Xeon).", "rev-vdW-DF2 relaxation in VASP, with the learned potential PET-MAD-S choosing the steps, 5 runs (24 to 40 atoms): 680 to 2,748 s each on 16 vCPUs (AMD EPYC, Intel Xeon).", "single points in VASP, in rev-vdW-DF2, optB88-vdW, BEEF-vdW, 6 runs (56 to 126 atoms): 2,762 to 11,352 s each on 32 vCPUs (AMD EPYC, Intel Xeon).", "single points in VASP, in r²SCAN+rVV10, 6 runs (24 to 126 atoms): 2,411 to 12,777 s each on 32 vCPUs (AMD EPYC, Intel Xeon).", "single points in VASP, in rev-vdW-DF2, with spin, 3 runs (59 to 126 atoms): 1,301 to 3,438 s each on 32 vCPUs (AMD EPYC, Intel Xeon).", "single points in VASP, in rev-vdW-DF2, optB88-vdW, BEEF-vdW, 2 runs (24 to 40 atoms): 1,826 to 2,850 s each on 16 vCPUs (AMD EPYC, Intel Xeon).", "search over packings with the learned potential PET-MAD-S and D3 (59 atoms): 223 s on 16 vCPUs (Intel Xeon)."]}